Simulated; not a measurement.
{"property": "segregation of a dopant, solute or vacancy to a planar fault", "host": "Ir", "host_structure": "fcc", "fault": "coherent twin boundary on (1 1 1)", "guest": "interstitial F", "series": ["Interstitials at the coherent twin boundary on (1 1 1) in fcc Ir"], "definition": "A segregation energy is that of the cell with the guest at a site, less that with it at the reference, 8.3 Å from the fault's middle. A negative one means that the fault binds the guest.", "method": "r²SCAN, with plane waves and PAW, in a fixed periodic cell of 192 sites, in which the faults lie 18 Å apart and the guest 9.4 Å from its images. The learned potential PET-MAD, which knows no charge, relaxed 11 starts, in the empty spheres near the fault and far from it. r²SCAN relaxed every atom from 5 starts, among them the potential's lowest forms, keeping each start's symmetry. The plane waves faded out smoothly about a cutoff of 570 eV, with Gaussian smearing of 0.2 eV, and energies are taken to zero width. It was relaxed on 4×4×1 k-points, and its energy is on 7×7×2. The DFT code's search for lower electronic states ran on each final structure, on the coarser mesh, and included magnetic ones. PBEsol and RPBE repeated the main sites as single points on r²SCAN's structures, at 510 and 510 eV. The structures were scaled by 0.996 for PBEsol and 1.011 for RPBE, which brings the pure host to that functional's own volume. There is no spin–orbit coupling, and no vibration or temperature. Neighbours are listed out to 3.32 Å, or to 1.22 times the nearest one's distance if that is more.", "known_errors": "These segregation energies haven't been checked against measurements. Wider or longer cells, or denser k-meshes, moved the energies of ten substitutional solutes in nonmagnetic elemental metals by 0.005 eV (5%) on average, and at most by 0.02. Larger cells weren't tried in compounds. A search with three times the starts and no symmetry changed one of 13 cases drawn at random, none of them an interstitial, by over 0.01 eV. That was Ni in TiN, by 0.06, which can leave its site in several directions. A metal's expansion is an estimate, corrected by the finer mesh's stress and a guessed stiffness, and can differ by 0.05 Å from its relaxed structure's.", "segregation_energy_on_the_lowest_site_found_in_the_fault's_own_layers_eV": {"r2SCAN": -0.08, "PBEsol": -0.073, "RPBE": -0.069}, "agreement": "The methods agree on the sign. They span 0.011, or 15% of their mean size.", "sites": [{"height_ang": 0.51, "segregation_energy_eV": {"r2SCAN": 0.577}, "r2SCAN": {"neighbours_ang": "3 Ir at 2.023, 1 Ir at 2.044, 1 Ir at 2.805, 3 Ir at 3.132, 6 Ir at 3.217", "bader_charge_e": -0.68, "segregation_on_the_coarser_mesh_eV": 0.593}}, {"height_ang": -1.65, "segregation_energy_eV": {"r2SCAN": -0.08, "PBEsol": -0.073, "RPBE": -0.069}, "r2SCAN": {"neighbours_ang": "3 Ir at 2.011, 1 Ir at 2.019, 9 Ir at 3.166, 3 Ir at 3.205", "bader_charge_e": -0.66, "segregation_on_the_coarser_mesh_eV": -0.079}}, {"height_ang": -2.79, "segregation_energy_eV": {"r2SCAN": 0.074}, "r2SCAN": {"neighbours_ang": "4 Ir at 2.014, 3 Ir at 3.165, 6 Ir at 3.170, 3 Ir at 3.208", "bader_charge_e": -0.66, "segregation_on_the_coarser_mesh_eV": 0.073}}, {"height_ang": -3.84, "segregation_energy_eV": {"r2SCAN": 0.103}, "r2SCAN": {"neighbours_ang": "1 Ir at 2.010, 3 Ir at 2.018, 6 Ir at 3.148, 3 Ir at 3.173, 3 Ir at 3.231", "bader_charge_e": -0.66, "segregation_on_the_coarser_mesh_eV": 0.096}}, {"height_ang": 8.32, "role": "the reference", "stands_at_eV": 0.0, "r2SCAN": {"neighbours_ang": "3 Ir at 2.009, 1 Ir at 2.017, 3 Ir at 3.166, 6 Ir at 3.175, 3 Ir at 3.196", "bader_charge_e": -0.66}}], "relaxation_volume_at_the_reference_from_the_cell's_pressure_r2SCAN_ang3": 14.3, "clean_fault_r2SCAN": {"energy_mJ_per_m2": 203, "expansion_along_the_normal_ang": 0.0, "volume_for_each_site_ang3": 14.22}, "perfect_crystal_r2SCAN": {"space_group": "Fm-3m (225)", "unstrained_cell_to_which_the_indices_refer": {"a_ang": 3.845, "b_ang": 3.845, "c_ang": 3.845, "alpha": 90.0, "beta": 90.0, "gamma": 90.0}, "bulk_modulus_at_fixed_shape_and_sites_GPa": 377}, "structures_r2SCAN": {"about": "The atoms are those nearest the guest, in Å from it, with z along the fault's normal.", "cell_ang": [[8.157, -4.709, 0.0], [0.0, 9.419, 0.0], [0.0, 0.0, 35.528]], "at_a_height_of_-1.65_ang": ["F 0.000 0.000 0.000", "Ir -1.636 -0.945 -0.690", "Ir 0.000 1.889 -0.690", "Ir 1.636 -0.945 -0.690", "Ir 0.000 0.000 2.019", "Ir 1.342 2.341 1.656", "Ir 2.698 -0.008 1.656", "Ir -1.356 -2.332 1.656", "Ir 1.356 -2.332 1.656", "Ir -2.698 -0.008 1.656", "Ir -1.342 2.341 1.656", "Ir 2.694 1.556 -0.593", "Ir 0.000 -3.111 -0.593", "Ir -2.694 1.556 -0.593", "Ir 1.355 0.782 -2.797", "Ir 0.000 -1.565 -2.797", "Ir -1.355 0.782 -2.797", "Ir -1.388 3.990 -0.601", "Ir 2.761 -3.197 -0.601", "Ir -1.398 -0.807 3.979", "Ir 0.000 1.614 3.979", "Ir 1.398 -0.807 3.979", "Ir -2.761 -1.594 -2.877", "Ir 2.761 -1.594 -2.877", "Ir 0.000 3.188 -2.877", "Ir 4.066 2.348 1.656", "Ir 0.000 -4.695 1.656", "Ir -4.066 2.348 1.656", "Ir 2.718 1.569 3.893", "Ir 0.000 -3.138 3.893"], "at_the_reference": ["F 0.000 0.000 0.000", "Ir -1.637 0.945 0.681", "Ir 0.000 -1.890 0.681", "Ir 1.637 0.945 0.681", "Ir 0.000 0.000 -2.017", "Ir -2.697 -1.557 0.572", "Ir 2.697 -1.557 0.572", "Ir 0.000 3.114 0.572", "Ir 1.360 2.336 -1.665", "Ir 2.703 0.009 -1.665", "Ir -1.344 -2.346 -1.665", "Ir 1.344 -2.346 -1.665", "Ir -2.703 0.009 -1.665", "Ir -1.360 2.336 -1.665", "Ir -1.356 -0.783 2.786", "Ir 0.000 1.565 2.786", "Ir 1.356 -0.783 2.786", "Ir -2.758 3.197 0.576", "Ir 1.389 -3.987 0.576", "Ir 2.757 1.592 2.872", "Ir 0.000 -3.184 2.872", "Ir -2.757 1.592 2.872", "Ir -1.401 -0.809 -3.973", "Ir 0.000 1.618 -3.973", "Ir 1.401 -0.809 -3.973", "Ir -4.065 -2.347 -1.666", "Ir 0.000 4.694 -1.666", "Ir 4.065 -2.347 -1.666", "Ir 2.726 1.574 -3.897", "Ir 0.000 -3.147 -3.897"]}, "run_times": ["r²SCAN relaxation of the perfect crystal, in the DFT code (1 atoms): 14 s on 8 vCPUs (AMD EPYC).", "r²SCAN relaxation of a fault, with single points of it and of the perfect crystal, in the DFT code, in which at least one calculation stopped for want of memory (16 atoms): 831 s on 16 vCPUs (AMD EPYC).", "a search of a guest's sites and forms on the learned potential PET-MAD (192 atoms): 53 s on 16 vCPUs (AMD EPYC).", "r²SCAN runs of the wide cell without a guest, in the DFT code (192 atoms): 346 s on 16 vCPUs (Intel Xeon).", "r²SCAN runs of the wide cell without a guest, in the DFT code (192 atoms): 569 s on 32 vCPUs (AMD EPYC).", "r²SCAN relaxation and single point of a guest at one site, in the DFT code, 5 runs (193 atoms): 2,816 to 3,179 s each on 32 vCPUs (AMD EPYC, Intel Xeon).", "PBEsol search for the perfect crystal's volume, in the DFT code (1 atoms): 5 s on 8 vCPUs (AMD EPYC).", "PBEsol single points on r²SCAN's structures, in the DFT code, 2 runs (193 atoms): 1,834 to 2,113 s each on 32 vCPUs (Intel Xeon).", "RPBE search for the perfect crystal's volume, in the DFT code (1 atoms): 4 s on 8 vCPUs (AMD EPYC).", "RPBE single points on r²SCAN's structures, in the DFT code, 2 runs (193 atoms): 1,125 to 1,182 s each on 32 vCPUs (AMD EPYC)."]}